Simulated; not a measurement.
{"title": "Diffusion of In through NbO-type WN, as an interstitial", "series": ["Guests in NbO-type WN, between the sites", "In in conducting nitrides, between the sites"], "method": "Plane-wave PAW DFT in our DFT code, in a neutral periodic cell of the ideal crystal, of fixed size, at 0 K, with no zero-point energy or spin–orbit coupling. The learned potentials PET-MAD-S 1.6 and PET-OMat-S 1.0 proposed starting structures, and give none of the values. r²SCAN relaxed them with quicker settings: a 2×2×2 k-mesh, a smearing of 0.2 eV, coarser grids, larger cores for a host's late metals, and plane waves that fade out around 390 eV. r²SCAN's energies are single points at those structures, on a 6×6×6 mesh (interpolated from a coarser one) with that cutoff at 510 eV and a search for lower electronic and magnetic states, and are extrapolated from a smearing of 0.1 eV to none. PBEsol, RPBE and optB86b-vdW gave single points on the coarse mesh, with spin only where r²SCAN has moments and with those structures stretched to each one's own lattice, and take r²SCAN's correction for the mesh.", "search": "As the barrier was high, each potential led a search of its own. In the one that is kept, the potential found 43 forms and tried 108 paths between them. Over both, r²SCAN made 42 relaxations, screened the saddles that could matter by single points, and made 7 climbing-image elastic bands, from bent starts. No saddle's vibrations were calculated. The search lets the guest push out a host atom that stays near, but adds no other defect to the ideal crystal. This is diffusion through the perfect lattice, while in a real film grain boundaries are often much faster.", "definitions": "The migration barrier is the highest saddle of the lowest path found on which the guest can travel without end, over the defect's lowest form. The highest saddle over the guest's own element is the solution energy plus the barrier. The guest comes from body-centred tetragonal In. A relaxation volume is by how much the defect would swell a free crystal, and directions are on the conventional cell's three axes.", "known_errors": "Interstitials' barriers in compounds haven't been checked against measurements. In tests, a final mesh 1.6 times as dense moved 9 barriers by 0.01 eV on average (0.4% of their size, and 0.03 eV at most), and 21 vacancies' formation energies by 0.03 eV on average (1.4% of their size, and 0.13 eV at most). Cells of twice the size moved 14 barriers by 0.09 eV on average (3.0% of their size, and 0.39 eV at most), and 12 vacancies' formation energies by 0.07 eV on average (2.3% of their size, and 0.29 eV at most). VASP in our DFT code's place moved 7 barriers by 0.01 eV on average (0.3% of their size, and 0.02 eV at most), and 4 vacancies' formation energies by 0.01 eV on average (0.3% of their size, and 0.02 eV at most). The search can miss a lower path or form. Of 53 routes that a test searched again, twice as hard and with other potentials, 4 ended with a saddle or a resting form over 0.1 eV lower, and 2 with one that much higher, by up to 23% of the barrier. ", "host": {"name": "NbO-type WN", "structure": "NbO type, which is rock salt with ordered vacancies on a quarter of both sites", "space_group": "Pm-3m (221)", "r²SCAN lattice constants, Å": [4.101, 4.101, 4.101], "r²SCAN bulk modulus, GPa": 371, "supercell": "96 sites, at least 11.6 Å from their images", "formation energy, eV per atom": {"r²SCAN": -0.48, "PBEsol": -0.55, "RPBE": -0.24, "optB86b-vdW": -0.54}, "r²SCAN mean Bader charges, e": {"W": 1.51, "N": -1.51}, "r²SCAN chemical potentials, in eV from the pure elements'": {"W-rich": {"W": 0.0, "N": -0.96}, "N-rich": {"W": -0.96, "N": 0.0}}}, "values": {"migration barrier, eV": {"r²SCAN": 5.66, "PBEsol": 5.69, "RPBE": 5.28, "optB86b-vdW": 5.44}, "solution energy, eV": {"r²SCAN": 4.4, "PBEsol": 4.13, "RPBE": 4.62, "optB86b-vdW": 4.25}, "highest saddle over the guest's own element, eV": {"r²SCAN": 10.06, "PBEsol": 9.82, "RPBE": 9.9, "optB86b-vdW": 9.69}, "directions": "That barrier is for travel in all three dimensions.", "agreement": "r²SCAN, PBEsol, RPBE and optB86b-vdW put the migration barrier from 5.28 to 5.69 eV, a spread of 7% of r²SCAN's value."}, "rates": {"about": "Each is log₁₀ of a rate in s⁻¹, as ν exp(−E/kT) with that functional's energy. ν is 4.2 THz, the frequency in a sine-shaped well of the limiting hop's r²SCAN height, length and mass. That leaves out the entropy and the number of equivalent hops, which can add two or more decades, and an error of 0.1 eV is 0.75 decades at 400 °C.", "one interstitial's passages over the highest saddle": {"100 °C": {"r²SCAN": -63.8, "PBEsol": -64.3, "RPBE": -58.7, "optB86b-vdW": -60.8}, "400 °C": {"r²SCAN": -29.7, "PBEsol": -30.0, "RPBE": -26.9, "optB86b-vdW": -28.1}, "800 °C": {"r²SCAN": -14.0, "PBEsol": -14.1, "RPBE": -12.2, "optB86b-vdW": -12.9}}}, "the lowest form, in r²SCAN": {"form": "The guest is on a site of W, 0.06 Å from its centre. An atom of W (3.2 Å from the guest) lies off the sites, 2.12 Å from an atom of N.", "guest's nearest atoms' distances, Å": {"N": [2.13, 2.13, 2.2, 2.2]}, "guest's Bader charge, e": 1.31, "guest's Bader volume, Å³": 12.0, "guest's moment, μB": 0.0, "relaxation volume, Å³": 13.0, "atoms around the guest (x y z from it, Å)": "N -0.06 2.13 0.00; N 2.13 -0.06 0.00; N -2.19 -0.15 0.00; N -0.15 -2.19 0.00; W 2.05 -0.04 -2.04; W -0.04 2.05 -2.04; W 2.05 -0.04 2.04; W -0.04 2.05 2.04; W 0.00 -2.14 -2.11; W -2.14 0.00 -2.11; W -2.14 0.00 2.11; W 0.00 -2.14 2.11; W -2.28 -2.28 0.00; N 2.01 2.01 -2.05; N 2.01 2.01 2.05"}, "the highest saddle, in r²SCAN": {"on a hop in which": "the guest moves 3.11 Å", "guest's nearest atoms' distances, Å": {"W": [2.44, 2.44, 2.45, 2.45], "N": [2.86, 2.86, 2.87, 2.87, 2.92, 2.92, 2.92, 2.92, 3.05]}, "guest's Bader charge, e": 0.14, "guest's Bader volume, Å³": 16.0, "guest's moment, μB": 0.0, "relaxation volume, Å³": 23.3, "atoms around the guest (x y z from it, Å)": "W 0.07 0.00 -2.44; W -2.44 0.00 0.07; W -0.07 0.00 2.45; W 2.45 0.00 -0.08; N -2.03 -2.01 0.04; N -2.03 2.01 0.04; N 0.05 2.01 -2.04; N 0.05 -2.01 -2.04; N 2.11 -2.02 0.04; N 2.11 2.02 0.04; N 0.05 -2.01 2.11; N 0.05 2.01 2.11; N 2.16 0.00 2.15; W -2.01 2.01 -2.02; W -2.01 -2.01 -2.02"}, "path": {"about": "Energies here are r²SCAN's with the quicker settings, over form A, which is the lowest with the final ones. These hops can be repeated without end, and each round advances the guest by 4.1 Å along [0 1 0] on average.", "forms": {"A": {"energy, eV": 0.0, "form": "The guest is on a site of W, 0.06 Å from its centre. An atom of W (3.2 Å from the guest) lies off the sites, 2.12 Å from an atom of N."}, "B": {"energy, eV": -0.08, "form": "The guest lies off the sites, 2.05 Å from the nearest."}, "C": {"energy, eV": 1.54, "form": "The guest lies off the sites, 1.56 Å from the nearest. Empty or shared site: N (1.6 Å from the guest). An atom of N (3.3 Å from the guest) lies off the sites, 2.2 Å from an atom of W."}}, "hops": [{"from": "B", "to": "C", "in which": "an atom of N moves 2.92 Å", "top, eV": 3.97}, {"from": "C", "to": "C", "in which": "the guest moves 3.11 Å", "top, eV": 5.65}, {"from": "C", "to": "B", "in which": "an atom of N moves 2.92 Å", "top, eV": 3.97}]}, "run_times": ["r²SCAN relaxation of the perfect supercell, in our DFT code (96 atoms): 46 s on 16 vCPUs (AMD EPYC).", "r²SCAN single points at the full cutoff, on the fine mesh with a search for lower electronic states, and on the coarse mesh, in our DFT code (96 atoms): 579 s on 16 vCPUs (AMD EPYC).", "single points in PBEsol, RPBE, optB86b-vdW, in our DFT code (96 atoms): 85 s on 8 vCPUs (AMD EPYC).", "relaxations of a reference crystal or molecule in each functional, in our DFT code, 8 runs (1 to 6 atoms): 8 to 19 s each on 8 vCPUs (AMD EPYC).", "a search for forms and paths with the learned potential PET-OMat-S 1.0, which only proposes structures, 2 runs (97 atoms): 1,284 to 2,106 s each on 8 vCPUs (AMD EPYC, Intel Xeon).", "a stretch of the search for the lowest path, which is many r²SCAN relaxations and elastic bands, in our DFT code, 2 runs (97 atoms): 88 to 239 s each on one H100.", "a search for forms and paths with the learned potential PET-MAD-S 1.6, which only proposes structures (97 atoms): 5,348 s on 8 vCPUs (Intel Xeon).", "r²SCAN single points at the full cutoff, on the fine mesh with a search for lower electronic states, and on the coarse mesh, in our DFT code, 4 runs (97 atoms): 36 to 44 s each on one H100.", "single points in PBEsol, RPBE, optB86b-vdW, in our DFT code (97 atoms): 26 s on one H100."]}